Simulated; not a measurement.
{"subject": "Segregation of O to the Σ5 (001) twist boundary of Mo (bcc)", "series": ["Guests at the Σ5 (001) twist boundary of Mo (bcc), in which the guest changes", "O at the grain boundaries of Mo (bcc), in which the boundary changes", "O at the Σ5 (001) twist boundary of bcc metals, in which the host changes"], "method": "Plane-wave PAW r²SCAN, at a cutoff of 540 eV, with no spin–orbit coupling, zero-point energy or entropy. The periodic cell has 164 sites and one guest for every 0.99 nm² of the boundary, 10.0 Å from its images. Its size is fixed, and its second boundary, whose atoms are held, is 13.1 Å away. The learned potential PET-MAD proposed forms at the boundary from 236 starts. r²SCAN relaxed 20 of those forms, mostly the likeliest to be lowest. The perfect crystal, in a cell of 128 sites, was searched likewise. The starts had the guest both on sites and in holes, and an atom that it replaces goes to the perfect crystal. The boundary has more symmetry than the whole cell, so some of the forms that were relaxed may be near copies. Only the lowest of any that match is listed. A guest beside a vacancy wasn't tried, and a large one may lie lower there. Relaxations ran to 0.015 eV/Å, looser than the program's default, on 4 k-points with a Gaussian smearing of 0.25 eV. Each energy is a single point on 22 k-points, at a smearing of 0.15 eV, with a search for lower electronic states, extrapolated to no smearing. In those the program solves a few k-points and interpolates to the rest, which isn't its default, and the search's trials take a coarser mesh. The other cells' meshes are about as dense. The other methods are such single points on r²SCAN's lowest structures, scaled to their own volume of Mo: PBEsol (510 eV, lengths × 0.9932) and RPBE (510 eV, lengths × 1.008). Neighbours are an element's atoms up to 1.25 times as far as its nearest. A segregation energy is a form's energy less that of the guest's lowest form in the perfect crystal, so a negative one means that the boundary binds it. Whether the guest would dissolve or precipitate isn't tested.", "known_errors": "In our tests on 14 cases in metals, twice the area moved the lowest segregation energy by 0.04 eV on average (6% of the mean size, and at most 0.20 eV), and the change in the work of separation by 0.05 eV on average (5% of the mean size, and at most 0.39 eV). Harder searches on other potentials found a form over 0.05 eV lower, in the bulk or at the boundary, in none of 40 random cases, and on the faces in 1 of 40.", "lab_check": "This sort missed its lab check, of segregation energies in metals. Differences between guests' enthalpies in one metal were off by 0.43 eV, or 139% of their measured size. The median of three of our higher-energy boundaries stood for a polycrystal. Ours is the lowest site's energy at 0 K, while a measurement is made hot, and averages over many sites.", "clean_boundary": {"method": "r²SCAN", "crystal": "bcc", "sigma": 5, "disorientation_deg": 36.87, "energy_J_m2": 2.285, "excess_volume_A": 0.18, "work_of_separation_J_m2": 4.71, "roomiest_hole_radius_A": 2.09, "roomiest_hole_radius_in_the_bulk_A": 1.76, "repeat_in_coincidence_cells": 1, "found_by": "A search of 1,030 trials on interatomic potentials, ranked by the learned PET-MAD, varied the grains' slide, the boundary's number of atoms and its repeat, at the crystal's composition. r²SCAN relaxed the lowest candidates, and this is the lowest of those that ended soundly, or the simplest that ties with it. Another form lies within 3% of its energy."}, "in_the_perfect_crystal": [{"form": "interstitial", "r²SCAN": {"nearest_site_of_the_clean_cell_A": 1.74, "guest_to_neighbours_A": {"Mo": [1.95, 1.96, 1.96, 1.96]}, "guest_Voronoi_volume_A3": 10.2, "largest_move_of_the_host_A": 0.21, "guest_Bader_charge_e": -1.24}}, {"form": "in place of Mo", "r²SCAN": {"site_without_the_guest": {"neighbours": "14 Mo at a mean 2.91 Å", "Voronoi_volume_A3": 15.6}, "guest_off_that_site_A": 1.3, "guest_to_neighbours_A": {"Mo": [2.03, 2.18, 2.18, 2.19, 2.19]}, "guest_Voronoi_volume_A3": 13.4, "largest_move_of_the_host_A": 0.18, "guest_Bader_charge_e": -1.2, "above_the_lowest_eV": 0.33}}], "at_the_boundary": [{"form": "interstitial, 0.3 Å from the plane", "r²SCAN": {"nearest_site_of_the_clean_cell_A": 1.84, "guest_to_neighbours_A": {"Mo": [2.17, 2.17, 2.23, 2.23, 2.24, 2.4, 2.41]}, "guest_Voronoi_volume_A3": 10.7, "largest_move_of_the_host_A": 0.35, "guest_Bader_charge_e": -1.26, "segregation_energy_eV": -2.71}}, {"form": "interstitial, 1.5 Å from the plane", "r²SCAN": {"nearest_site_of_the_clean_cell_A": 1.64, "guest_to_neighbours_A": {"Mo": [2.07, 2.09, 2.11, 2.15, 2.18, 2.43]}, "guest_Voronoi_volume_A3": 10.6, "largest_move_of_the_host_A": 0.53, "guest_Bader_charge_e": -1.26, "segregation_energy_eV": -2.29}}, {"form": "interstitial, 2.0 Å from the plane", "r²SCAN": {"nearest_site_of_the_clean_cell_A": 1.45, "guest_to_neighbours_A": {"Mo": [2.06, 2.07, 2.09, 2.1, 2.15]}, "guest_Voronoi_volume_A3": 10.8, "largest_move_of_the_host_A": 0.74, "guest_Bader_charge_e": -1.25, "segregation_energy_eV": -2.16}}, {"form": "interstitial, 1.3 Å from the plane", "r²SCAN": {"nearest_site_of_the_clean_cell_A": 2.05, "guest_to_neighbours_A": {"Mo": [2.14, 2.17, 2.21, 2.21, 2.24, 2.32, 2.59]}, "guest_Voronoi_volume_A3": 10.6, "largest_move_of_the_host_A": 0.13, "guest_Bader_charge_e": -1.26, "segregation_energy_eV": -2.1}}, {"form": "interstitial, on the plane", "r²SCAN": {"nearest_site_of_the_clean_cell_A": 1.8, "guest_to_neighbours_A": {"Mo": [2.04, 2.06, 2.08, 2.19, 2.2]}, "guest_Voronoi_volume_A3": 11.1, "largest_move_of_the_host_A": 0.28, "guest_Bader_charge_e": -1.26, "segregation_energy_eV": -2.05}}, {"form": "interstitial, on the plane", "r²SCAN": {"nearest_site_of_the_clean_cell_A": 1.79, "guest_to_neighbours_A": {"Mo": [2.03, 2.07, 2.07, 2.17, 2.25]}, "guest_Voronoi_volume_A3": 11.1, "largest_move_of_the_host_A": 0.27, "guest_Bader_charge_e": -1.25, "segregation_energy_eV": -1.98}}, {"form": "interstitial, 2.0 Å from the plane", "r²SCAN": {"nearest_site_of_the_clean_cell_A": 1.79, "guest_to_neighbours_A": {"Mo": [2.11, 2.12, 2.14, 2.14, 2.2, 2.2]}, "guest_Voronoi_volume_A3": 10.3, "largest_move_of_the_host_A": 0.53, "guest_Bader_charge_e": -1.28, "segregation_energy_eV": -1.94}}, {"form": "interstitial, 3.1 Å from the plane", "r²SCAN": {"nearest_site_of_the_clean_cell_A": 1.37, "guest_to_neighbours_A": {"Mo": [2.08, 2.12, 2.19, 2.2, 2.2, 2.29]}, "guest_Voronoi_volume_A3": 10.7, "largest_move_of_the_host_A": 0.86, "guest_Bader_charge_e": -1.26, "segregation_energy_eV": -1.81}}, {"form": "in place of Mo, 0.3 Å from the plane", "r²SCAN": {"site_without_the_guest": {"neighbours": "10 Mo at a mean 2.78 Å", "Voronoi_volume_A3": 15.8}, "guest_off_that_site_A": 1.34, "guest_to_neighbours_A": {"Mo": [2.11, 2.13, 2.16, 2.18, 2.22]}, "guest_Voronoi_volume_A3": 13.0, "largest_move_of_the_host_A": 0.34, "guest_Bader_charge_e": -1.23, "segregation_energy_eV": -1.64}}, {"form": "interstitial, 2.0 Å from the plane", "r²SCAN": {"nearest_site_of_the_clean_cell_A": 1.41, "guest_to_neighbours_A": {"Mo": [2.02, 2.06, 2.09, 2.13, 2.19]}, "guest_Voronoi_volume_A3": 10.9, "largest_move_of_the_host_A": 0.71, "guest_Bader_charge_e": -1.25, "segregation_energy_eV": -1.58}}], "lowest_form": {"segregation_energy_eV": {"r²SCAN": -2.71, "PBEsol": -2.57, "RPBE": -2.39}, "agreement": "The methods agree on the sign. In r²SCAN, PBEsol and RPBE the boundary binds the guest. They span 0.32 eV, or 12% of the largest."}, "cohesion": {"method": "The cell is parted at the weakest cut that was found for the clean boundary (others may be as weak) by 13 Å of vacuum, with a dipole correction, and relaxed. The change in the work of separation is the guest's energy on the faces less that in its lowest form at the boundary (Rice and Wang's measure), so a positive one strengthens it and a negative one embrittles it. This is ideal brittle parting, with no plasticity, and it matters only as far as the guest gathers there. r²SCAN relaxed 22 of the potential's forms on the faces. Places that would also send a loosely bound Mo atom of the face to the perfect crystal aren't counted.", "lab_check": "This sort passed its lab check, of the sign of a guest's effect on cohesion in metals. Most of those measurements are loose, and the size of the change is unchecked.", "doubts": ["Some of these results are doubtful; see the notes after them."], "with_the_guest_in_its_lowest_form_on_or_just_under_either_face": {"form": "0.6 Å beyond the outermost plane of a face, with one Mo site left empty 2.6 Å away", "r²SCAN": {"site_without_the_guest": {"neighbours": "8 Mo at a mean 2.83 Å"}, "guest_off_that_site_A": 2.58, "guest_to_neighbours_A": {"Mo": [2.08, 2.14, 2.21, 2.21]}, "largest_move_of_the_host_A": 0.56, "guest_Bader_charge_e": -1.2, "change_in_work_function_eV": -0.26, "segregation_energy_eV": -3.9}, "change_in_work_of_separation_eV_per_guest": {"r²SCAN": -1.19, "PBEsol": -1.22, "RPBE": -1.4}, "at_this_coverage": {"r²SCAN": {"J_m2": -0.19, "percent_of_the_clean_work": -4.1}}, "agreement": "The methods agree on the sign. In r²SCAN, PBEsol and RPBE it lowers the work of separation of the boundary. They span 0.21 eV, or 15% of the largest."}, "with_the_guest_left_where_that_cut_finds_it": {"form": "added, 0.7 Å beneath the outermost plane of a face, though open to the vacuum", "r²SCAN": {"guest_to_neighbours_A": {"Mo": [2.0, 2.18, 2.2, 2.33]}, "largest_move_of_the_host_A": 0.49, "guest_Bader_charge_e": -1.19, "change_in_work_function_eV": -0.06, "segregation_energy_eV": -3.72}, "change_in_work_of_separation_eV_per_guest": {"r²SCAN": -1.01, "PBEsol": -1.03, "RPBE": -1.16}, "at_this_coverage": {"r²SCAN": {"J_m2": -0.16, "percent_of_the_clean_work": -3.5}}, "agreement": "The methods agree on the sign. In r²SCAN, PBEsol and RPBE it lowers the work of this parting, which isn't the easiest. They span 0.15 eV, or 13% of the largest."}, "notes_on_the_results": {"doubts": ["The host's moves on the faces count from a stored cell, which moves by up to 0.5 Å with no guest."]}}, "structure": {"about": "The lowest form at the boundary, relaxed in r²SCAN, in Å, from the guest outwards. The boundary is normal to z.", "cell": [[9.964, 0.0, 0.0], [0.0, 9.964, 0.0], [-1.984, 1.984, 26.197]], "atoms": "O 0.00 0.00 0.00; Mo 1.79 -1.13 0.45; Mo -1.79 1.13 0.45; Mo 0.01 0.00 2.23; Mo 0.39 1.43 -1.67; Mo -0.38 -1.43 -1.68; Mo -1.26 -1.93 0.68; Mo 1.27 1.93 0.68; Mo 1.53 -0.50 -3.16; Mo -1.53 0.51 -3.17; Mo -3.31 -0.64 -1.45; Mo 3.32 0.64 -1.44; Mo 0.56 -3.76 -0.11; Mo -0.56 3.77 -0.11; Mo -1.06 2.91 2.23; Mo 1.07 -2.91 2.23; Mo -3.14 -0.82 2.03; Mo 3.16 0.82 2.03; Mo -2.49 2.51 -1.66; Mo 2.50 -2.51 -1.66; Mo -1.03 -1.99 3.68; Mo 1.04 1.99 3.68; Mo 2.00 -0.98 3.72; Mo -1.99 0.99 3.73; Mo -4.45 1.26 -0.11; Mo 4.46 -1.25 -0.11; Mo -2.48 -2.48 -3.13; Mo 2.49 2.48 -3.13; Mo 0.49 -3.52 -3.10; Mo -0.49 3.52 -3.11; Mo -1.67 -4.30 -1.42; Mo 1.68 4.30 -1.42; Mo -3.70 -3.05 0.70; Mo 3.71 3.05 0.70; Mo -1.82 -4.14 2.00; Mo 1.83 4.14 2.01; Mo -0.49 -1.49 -4.71; Mo 0.49 1.50 -4.71; Mo -3.95 2.10 2.24; Mo 3.96 -2.10 2.24; Mo 0.01 0.00 5.29; Mo -3.44 4.06 0.28; Mo 3.45 -4.06 0.28; Mo -4.50 1.46 -3.10; Mo 4.51 -1.46 -3.10; Mo -3.49 -0.50 -4.67; Mo 3.49 0.51 -4.67; Mo 2.49 -2.49 -4.72; Mo -2.49 2.50 -4.72; Mo -4.58 -3.55 -1.63; Mo 4.58 3.56 -1.63; Mo -2.99 -0.99 5.25; Mo 3.00 0.99 5.25; Mo 1.00 -2.98 5.29; Mo -0.99 2.98 5.30; Mo -3.94 -2.98 3.70; Mo 3.94 2.98 3.70; Mo -4.98 0.00 3.73; Mo 0.00 4.98 3.73; Mo -3.00 4.01 3.72; Mo 3.01 -4.00 3.73; Mo 1.50 -0.50 -6.27; Mo -1.50 0.51 -6.28; Mo -3.47 4.49 -3.13; Mo 3.47 -4.49 -3.14; Mo -1.50 -4.47 -4.66; Mo 1.50 4.47 -4.65; Mo -1.98 -3.99 5.25; Mo 1.99 3.99 5.24; Mo -3.98 2.00 5.30; Mo 3.99 -2.00 5.30; Mo 0.50 -3.49 -6.25; Mo -2.49 -2.49 -6.26; Mo 2.49 2.50 -6.26; Mo -0.50 3.49 -6.26; Mo -0.99 -1.99 6.83; Mo 1.00 1.99 6.84; Mo 2.00 -1.00 6.86; Mo -1.98 0.99 6.86; Mo 4.49 3.49 -4.70; Mo -4.49 -3.48 -4.71; Mo -4.98 4.98 2.25; Mo -4.48 1.49 -6.25; Mo 4.49 -1.49 -6.26; Mo -0.50 -1.49 -7.82; Mo 0.50 1.49 -7.86; Mo 0.02 0.00 8.45; Mo -3.48 4.49 -6.26; Mo 3.49 -4.48 -6.27; Mo 3.99 2.99 6.84; Mo -3.98 -2.99 6.85; Mo 0.01 4.98 6.85; Mo -4.98 0.00 6.85; Mo -2.98 3.99 6.85; Mo 3.00 -3.99 6.86; Mo -3.48 -0.50 -7.81; Mo 3.49 0.50 -7.82; Mo 2.49 -2.48 -7.87; Mo -2.49 2.51 -7.87; Mo -4.98 4.98 5.31; Mo -2.98 -1.00 8.40; Mo 2.99 1.00 8.40; Mo 1.00 -2.99 8.41; Mo -1.00 2.99 8.45; Mo -1.49 -4.48 -7.82; Mo 2.00 3.99 8.40; Mo -1.99 -3.98 8.40; Mo -3.98 1.99 8.41; Mo 1.50 -0.50 -9.40; Mo -1.49 0.54 -9.41; Mo 3.98 -1.99 8.45; Mo 1.50 -5.48 -7.81; Mo 4.48 3.49 -7.82; Mo 0.52 -3.49 -9.39; Mo 2.47 2.50 -9.40; Mo -0.50 3.45 -9.41; Mo -2.51 -2.48 -9.39; Mo 5.48 -3.49 -7.86; Mo -0.99 -1.97 9.98; Mo 2.00 -1.00 9.99; Mo 0.97 1.99 9.99; Mo -1.95 1.00 10.00; Mo 4.48 -1.53 -9.41; Mo 3.49 -4.44 -9.41; Mo 5.50 1.50 -9.39; Mo -4.97 4.98 8.45; Mo -0.60 -1.56 -10.88; Mo 0.01 4.96 9.98; Mo -4.97 -0.02 9.98; Mo -2.98 3.98 9.99; Mo 3.99 3.01 9.98; Mo 0.65 1.35 -11.08; Mo -4.02 -3.00 10.00; Mo 3.03 -3.98 10.00; Mo -3.49 -0.49 -10.86; Mo -3.49 -5.48 -9.40; Mo 3.59 0.57 -10.88; Mo 2.34 -2.33 -11.08; Mo 0.16 -0.15 11.66; Mo -2.64 2.65 -11.08; Mo -1.39 -4.41 -10.88; Mo -2.98 -1.00 11.45; Mo 0.94 -3.10 11.47; Mo 3.06 1.10 11.47; Mo -1.14 3.14 11.67; Mo 4.38 3.43 -10.88; Mo 1.49 -5.48 -10.86; Mo -1.92 -3.88 11.47; Mo 2.00 3.98 11.45; Mo -4.04 1.89 11.47; Mo 3.84 -1.84 11.67; Mo -1.56 0.75 -12.42; Mo -0.44 3.24 -12.41; Mo 5.63 -3.64 -11.08; Mo -1.74 0.93 13.00; Mo 0.76 2.05 13.00; Mo -2.57 -2.07 -12.81; Mo 4.54 -1.74 -12.41; Mo 2.41 2.92 -12.81; Mo 0.57 -3.90 -12.81; Mo -4.82 4.83 11.66; Mo 3.43 -4.23 -12.42; Mo -4.23 -2.93 13.00; Mo 5.56 1.08 -12.81; Mo 3.24 5.91 13.00"}, "run_times": ["relaxations with the learned potential PET-MAD, which propose the guest's sites, 3 runs (128 to 164 atoms): 91 to 1,579 s each on 16 vCPUs (AMD EPYC, Intel Xeon).", "r²SCAN relaxation, 5 runs (128 to 129 atoms): 162 to 527 s each on 8 vCPUs (AMD EPYC).", "r²SCAN single point, with a search for lower electronic states, in the DFT code, 19 runs (128 to 165 atoms): 36 to 102 s each on one H200.", "PBEsol stresses of the perfect crystal, for its lattice, in the DFT code (1 atoms): 5 s on 16 vCPUs (AMD EPYC).", "PBEsol single point, with a search for lower electronic states, in the DFT code (129 atoms): 242 s on 16 vCPUs (AMD EPYC).", "PBEsol single point, with a search for lower electronic states, in the DFT code, 4 runs (128 to 165 atoms): 29 to 52 s each on one H200.", "RPBE stresses of the perfect crystal, for its lattice, in the DFT code (1 atoms): 4 s on 16 vCPUs (AMD EPYC).", "RPBE single point, with a search for lower electronic states, in the DFT code (129 atoms): 234 s on 16 vCPUs (AMD EPYC).", "RPBE single point, with a search for lower electronic states, in the DFT code, 4 runs (128 to 165 atoms): 29 to 51 s each on one H200.", "r²SCAN relaxation, 42 runs (163 to 165 atoms): 463 to 4,866 s each on 16 vCPUs (AMD EPYC, AMD EPYC 9R45, Intel Xeon, Intel Xeon 6975P-C).", "r²SCAN relaxation, 10 runs (164 to 165 atoms): 17 to 43 s each on one H200.", "r²SCAN single point, with a search for lower electronic states, in the DFT code (164 atoms): 2,601 s on 16 vCPUs (Intel Xeon).", "r²SCAN relaxation, 17 runs (164 to 165 atoms): 24 to 45 s each on one H100.", "r²SCAN single point, with a search for lower electronic states, in the DFT code, 3 runs (164 to 165 atoms): 2,718 to 5,830 s each on 32 vCPUs (AMD EPYC 9755, Intel Xeon).", "PBEsol single point, with a search for lower electronic states, in the DFT code, 2 runs (164 to 165 atoms): 1,210 to 2,646 s each on 32 vCPUs (Intel Xeon).", "RPBE single point, with a search for lower electronic states, in the DFT code, 2 runs (164 to 165 atoms): 800 to 848 s each on 32 vCPUs (AMD EPYC, Intel Xeon)."]}